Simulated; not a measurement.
{"property": "cleavage with guests", "host": "Cu", "host_structure": "fcc", "plane": "(1 1 1)", "guest": "Ru on Cu sites", "coverage": "9.04 per nm², which is 1 in 2 of the plane's own cells", "series": ["The cleavage of fcc Cu on (1 1 1), with guests on Cu sites, 1 in 2 cells", "The cleavage of fcc Cu on (1 1 1), with Ru on Cu sites"], "definition": "The guests lie in an ordered sheet at the cut. The work of separation is the energy to part the crystal at a cut, per unit area, and so is the sum of the two new faces' energies. The rigid one moves the two sides apart with no atom relaxed, and the traction is its slope with the opening. The relaxed work's change for each guest is the guest's energy on the new face less that in the crystal, which is the segregation energy in Rice and Wang's theory of embrittlement. A negative one weakens the crystal. The number of guests is fixed, as in a fast fracture, and every cell is neutral. The relaxed work takes them from their lowest form in the crystal to their lowest on a face, and the rigid one parts the crystal as it has relaxed around them. The rigid values are those of one cut. The cut one layer further along, or one that leaves the guests on the other half, can be weaker. Other defects of the same atoms in the crystal, such as an interstitial guest beside a vacancy, weren't searched, and may be lower. The z axis is the plane's normal, so a slab's upper face is (1 1 1).", "method": "r²SCAN in VASP 6.6.1 (a patched build), on 14 sites that are 14.4 Å thick, in a cell of 2.53 × 4.38 Å, with about 12.5 Å of vacuum once they're apart. The learned potential PET-MAD ranked the plane's cuts, of which r²SCAN's lowest was taken, and searched the clean faces for a reconstruction in this cell. It then relaxed the guest from the faces' outermost Cu sites, and from each sort of Cu site in the crystal, in 22 relaxations. r²SCAN relaxed the lowest forms, and every value and structure here is DFT's. In the crystal the plane's lattice and the cell's lean were held, and its height relaxed on the coarser mesh, so the traction at no opening isn't quite zero. Moments were tried with the guest in the crystal and on a face. Proposed forms in which a layer peels off, or a whole dense plane of a clean face slides onto other sites, were left out, since in a metastable crystal they begin another phase. The slab's middle, with 2 of its atoms, was held as in the crystal. The rest was relaxed on 72 k-points, and the energy is on 216 k-points, with Methfessel–Paxton smearing of 0.3 eV and, where its faces differ, a dipole correction. A relaxation had that only if the slab has a gap and its two vacuum levels differ by over 1 eV. The closed cell has the same points in the plane, and its cut was opened by lengthening its third vector, with fewer points along that as it opens, which can move the curve's tail by up to 3% of the work. All values are from plane waves to 600 eV and the PAW datasets Cu_GW and Ru_sv_GW. Stresses were corrected for the basis's Pulay stress. The clean cells were run without spin. PBEsol, RPBE and r²SCAN+rVV10 repeated the key energies, and the traction at r²SCAN's peak, as single points on its structures, strained to their own lattices, but for r²SCAN+rVV10, which is on r²SCAN's. The other functionals had the starting moments of r²SCAN's magnetic states, and tried no others. Bader's charges are from critic2. Neighbours are listed out to 3.08 Å, or to 1.22 times the nearest one's distance if that is more, and gaps are those on the k-mesh. There is no spin–orbit coupling, zero-point motion or temperature.", "known_errors": "On the cases calculated so far, the main method missed its check against published measurements, most of them taken from abstracts or at second hand: against solutes' measured enthalpies of segregation to elements' surfaces, the sign was right in 63 of 69. The size was off by 85% (0.33 eV) at the median of 30, and typically 1.7 times the measured one, and the order was right in 87% of the pairs whose measurements differ by over 30%. In a few tests, a finer k-mesh, a thicker slab or single points in a second code, our DFT code, moved a guest's change in the relaxed work by about 0.01 eV, or under 1% of its cell's work. A harder search of 9 random cases moved none by over 0.01 eV. Those forms are included, but a face, or a guest on a site, may have a lower one too. The changes in the rigid work and the traction depend far more on the guest's form, and on how it lies to the cut: with N in AlN, two equally low forms give the first as 0.0 and −1.0 eV. ", "change_in_the_relaxed_work_eV_per_guest": {"r2SCAN": 0.22, "PBEsol": 0.26, "RPBE": 0.29, "r2SCAN+rVV10": 0.25}, "agreement_on_that_change": "The methods agree on the sign. They span 0.07 eV, or 27% of their mean size.", "change_in_the_relaxed_work_percent": {"r2SCAN": 10.3, "PBEsol": 11.6, "RPBE": 18.0, "r2SCAN+rVV10": 9.7}, "change_in_the_rigid_work_eV_per_guest": {"r2SCAN": 0.23, "PBEsol": 0.27, "RPBE": 0.31, "r2SCAN+rVV10": 0.26}, "change_in_the_peak_traction_percent": {"r2SCAN": 13.2, "PBEsol": 15.3, "RPBE": 20.9, "r2SCAN+rVV10": 12.7}, "agreement_on_the_traction's_change": "The methods agree on the sign. They span 8.2 percentage points, or 53% of their mean size.", "relaxed_work_of_separation_J_per_m2": {"with_guests": {"r2SCAN": 3.47, "PBEsol": 3.67, "RPBE": 2.63, "r2SCAN+rVV10": 4.09}, "clean": {"r2SCAN": 3.14, "PBEsol": 3.29, "RPBE": 2.23, "r2SCAN+rVV10": 3.73}}, "peak_traction_GPa": {"with_guests": {"r2SCAN": 25.2, "PBEsol": 27.2, "RPBE": 20.9, "r2SCAN+rVV10": 27.2}, "clean": {"r2SCAN": 22.2, "PBEsol": 23.6, "RPBE": 17.3, "r2SCAN+rVV10": 24.1}}, "cut": {"bonds_broken_in_the_cell": "6 Cu–Cu of 2.53 Å", "outermost_atoms": "2 Cu on both faces", "gap_between_its_atomic_planes_ang": 2.06}, "perfect_crystal_r2SCAN": {"space_group": "Fm-3m (225)", "conventional_cell_to_which_the_indices_refer": {"a_ang": 3.573}, "atoms": [{"element": "Cu", "neighbours_ang": "12 Cu at 2.527", "bader_charge_e": 0.0}]}, "guest_in_the_crystal_r2SCAN": {"distance_from_the_cut's_middle_ang": 1.08, "neighbours_ang": "4 Cu at 2.527, 2 Ru at 2.527, 4 Cu at 2.602, 2 Cu at 2.620", "bader_charge_e": -0.19, "expansion_along_the_normal_ang": 0.18, "starts_on_the_coarser_mesh": [{"start": "one of the search's", "ended": "as the one given"}], "structure": {"cell_ang": [[2.527, 0.0, 0.0], [0.0, 4.376, 0.0], [-1.263, 0.729, 14.626]], "atoms_ang": ["Cu 1.263 0.705 1.118", "Cu 2.527 1.447 3.176", "Cu 3.790 2.184 5.242", "Cu 5.053 2.922 7.295", "Cu 6.317 3.658 9.361", "Cu 7.580 4.400 11.418", "Cu 2.527 2.877 1.104", "Cu 3.790 3.627 3.174", "Cu 5.053 4.373 5.236", "Cu 6.317 5.109 7.301", "Cu 7.580 5.855 9.363", "Cu 8.844 6.605 11.433", "Cu 10.107 7.294 13.581", "Ru 8.844 5.106 13.581"]}}, "guest_on_a_face_r2SCAN": {"face": "upper", "height_over_the_host's_outermost_atom_ang": -0.03, "neighbours_ang": "4 Cu at 2.527, 2 Ru at 2.527, 3 Cu at 2.574", "bader_charge_e": -0.17, "work_function_eV": {"upper_face": 5.21, "lower_face": 4.85}, "starts_on_the_coarser_mesh": [{"start": "one of the search's", "ended": "as the one given"}], "structure": {"cell_ang": [[2.527, 0.0, 0.0], [0.0, 4.376, 0.0], [0.0, 0.0, 24.9]], "atoms_ang": ["Cu 1.264 0.732 6.296", "Cu 2.527 1.460 8.338", "Cu 3.790 2.190 10.386", "Cu 5.054 2.918 12.439", "Cu 6.317 3.644 14.499", "Cu 7.580 4.371 16.548", "Cu 2.527 2.918 6.295", "Cu 3.790 3.649 8.339", "Cu 5.054 4.379 10.387", "Cu 6.317 5.106 12.439", "Cu 7.580 5.842 14.498", "Cu 8.844 6.571 16.572", "Cu 10.107 7.284 18.704", "Ru 8.844 5.090 18.674"]}}, "clean_slab_r2SCAN": {"work_function_eV": 4.84, "largest_move_from_the_crystal's_sites_ang": 0.03}, "rigid_opening_with_guests_r2SCAN": {"columns": ["opening_ang", "energy_J_per_m2", "traction_GPa"], "rows": ["0 | 0.0 | 0.44", "0.25 | 0.317 | 21.2", "0.45 | 0.791 | 25.2", "0.65 | 1.287 | 24.0", "0.9 | 1.836 | 20.0", "1.4 | 2.611 | 11.4", "2.2 | 3.194 | 4.26", "apart | 3.486 | –"]}, "rigid_opening_clean_r2SCAN": {"columns": ["opening_ang", "energy_J_per_m2", "traction_GPa"], "rows": ["0 | 0.0 | -0.06", "0.25 | 0.278 | 18.6", "0.45 | 0.699 | 22.2", "0.65 | 1.139 | 21.2", "0.9 | 1.627 | 17.7", "1.4 | 2.323 | 10.6", "2.2 | 2.87 | 4.18", "apart | 3.151 | –"]}, "run_times": ["r²SCAN relaxation of the crystal, in VASP (1 atoms): 227 s on 16 vCPUs (AMD EPYC).", "a search of cuts and their faces on the learned potential PET-MAD (7 atoms): 66 s on 16 vCPUs (Intel Xeon).", "r²SCAN relaxation of a slab, in VASP, 3 runs (7 to 14 atoms): 104 to 479 s each on 16 vCPUs (AMD EPYC).", "r²SCAN relaxation of a slab, from a shake, in VASP, 2 runs (7 to 14 atoms): 236 to 583 s each on 16 vCPUs (AMD EPYC).", "a search of faces in a wider cell on the learned potential PET-MAD (14 atoms): 86 s on 16 vCPUs (Intel Xeon).", "a search of a guest's sites on the learned potential PET-MAD (14 atoms): 99 s on 16 vCPUs (AMD EPYC).", "r²SCAN single point of the closed cell, in VASP, 3 runs (14 atoms): 194 to 1,066 s each on 16 vCPUs (AMD EPYC, Intel Xeon).", "r²SCAN single point of a slab, in VASP, 4 runs (14 atoms): 436 to 2,301 s each on 16 vCPUs (AMD EPYC, Intel Xeon).", "r²SCAN single point of a partly opened cut, in VASP, 12 runs (14 atoms): 496 to 934 s each on 16 vCPUs (AMD EPYC, Intel Xeon).", "PBEsol relaxation of the crystal, in VASP (1 atoms): 38 s on 16 vCPUs (AMD EPYC).", "PBEsol single point of the closed cell, in VASP, 2 runs (14 atoms): 347 to 515 s each on 16 vCPUs (AMD EPYC).", "PBEsol single point of a slab, in VASP, 4 runs (14 atoms): 268 to 426 s each on 16 vCPUs (AMD EPYC, Intel Xeon).", "PBEsol single point of a partly opened cut, in VASP, 2 runs (14 atoms): 470 to 573 s each on 16 vCPUs (AMD EPYC).", "RPBE relaxation of the crystal, in VASP (1 atoms): 43 s on 16 vCPUs (AMD EPYC).", "RPBE single point of the closed cell, in VASP, 2 runs (14 atoms): 603 to 767 s each on 16 vCPUs (AMD EPYC, Intel Xeon).", "RPBE single point of a slab, in VASP, 4 runs (14 atoms): 332 to 544 s each on 16 vCPUs (AMD EPYC, Intel Xeon).", "RPBE single point of a partly opened cut, in VASP, 2 runs (14 atoms): 465 to 633 s each on 16 vCPUs (AMD EPYC, Intel Xeon).", "r²SCAN+rVV10 single point of the closed cell, in VASP, 2 runs (14 atoms): 697 to 798 s each on 16 vCPUs (AMD EPYC, Intel Xeon).", "r²SCAN+rVV10 single point of a slab, in VASP, 4 runs (14 atoms): 451 to 679 s each on 16 vCPUs (AMD EPYC).", "r²SCAN+rVV10 single point of a partly opened cut, in VASP, 2 runs (14 atoms): 901 to 1,044 s each on 16 vCPUs (AMD EPYC).", "r²SCAN trial of moments, in VASP, 2 runs (14 atoms): 562 to 1,049 s each on 16 vCPUs (AMD EPYC, Intel Xeon).", "r²SCAN relaxation of the crystal with its guest, in VASP (14 atoms): 416 s on 16 vCPUs (AMD EPYC)."]}